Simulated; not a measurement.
{"formula": "ScV2Ru5B2", "space_group": "Cmmm", "property": "magnetic ground state among collinear orders", "method": {"name": "r²SCAN", "program": "dft", "known_error": "On metals of V to Ni other than oxides and halides in our tests, it told rightly whether a magnet has a net moment or is an antiferromagnet in 82 of 96, made strong magnets' net moments 14% too large on average, and gave moments to 13 of 22 that have no magnetic order. Its competing phases and elements may have used any of our builds. Put on one zero, their energies agreed within 0.13 meV per atom in nine of ten, but about one magnetic run in fifty ended in another state."}, "notes": ["The moments are spins alone, and a site's is that within a sphere whose radius is about 0.4 of its atom's shortest bond.", "A label such as V2 counts that element's sites, in the structure's order.", "Plain r²SCAN's moments in the antiferromagnetic metals that we tested were about right where the measured ones are large, but 1 to 2 μB too high where those are about 2 μB or less. Plain r²SCAN also gives moments, small or large, to many metals that have no magnetic order."], "caution": "Some of these results are doubtful; see the notes after them.", "values": {"magnetic_order": "antiferromagnetic", "kind_of_order_is_decided_in_this_method": false, "net_moment_μB_per_formula_unit": 0.0, "site_moments_μB": {"V2": [0.48, -0.48], "Ru3": [0.04, -0.04]}, "list_of_orders": [{"order": "the ground state's order (spins opposed in all of the V2–V2 pairs at 4.57 Å and all at 6.78 Å)", "energy_meV_per_magnetic_atom": -1.6}, {"order": "spins opposed in all of the V2–V2 pairs at 4.57 Å and half at 6.78 Å", "energy_meV_per_magnetic_atom": -1.3}, {"order": "spins opposed in none of the V2–V2 pairs at 4.57 Å and all at 6.78 Å", "energy_meV_per_magnetic_atom": -0.5}, {"order": "spins opposed in all of the V2–V2 pairs at 4.57 Å and none at 6.78 Å", "energy_meV_per_magnetic_atom": -0.5}, {"order": "parallel spins", "energy_meV_per_magnetic_atom": 0}]}, "structure": {"cell": {"a": 13.001, "b": 13.028, "c": 2.958}, "sites": [["Sc", "4g", 0.175, 0, 0], ["V", "4e", 0.25, 0.25, 0], ["V", "4i", 0, 0.3246, 0], ["Ru", "2c", 0.5, 0, 0.5], ["Ru", "2d", 0, 0, 0.5], ["Ru", "8q", 0.1054, 0.1856, 0.5], ["Ru", "8q", 0.1731, 0.3886, 0.5], ["B", "4g", 0.3757, 0, 0], ["B", "4i", 0, 0.1233, 0]], "relaxed_in": "r²SCAN", "starting_structure": "a guess, made by putting other elements into another crystal's structure, and relaxing or resizing it with learned potentials"}, "ground_state": {"method": "r²SCAN", "program": "dft", "energy_above_hull_meV_per_atom": 0}, "notes_on_the_results": {"notes": ["By their coarse meshes of k-points, the list's energies can be several meV off.", "The magnetic order is undecided, since the lowest states are too close to rank with confidence. The values are for one of them. Spins are parallel out to 2.96 Å, and opposed in all of the V2–V2 pairs at 4.57 Å and in all at 5.44 Å. The spins form alternating (110) layers, 3.2 to 6.0 Å apart. DFT often gives a metal weak moments that the real one lacks, so this one's may not be real.", "This is the lowest state found from 14 collinear starts. The list's distances and energies, per magnetic atom, are from rougher runs with fewer k-points, on the structure relaxed from parallel spins. With the full k-points, and relaxed only where that promised a gain, this state lies 0.6 meV per magnetic atom below parallel spins. Relaxing this order promised next to no gain, so its structure is the one to which the parallel start relaxed. The list leaves out further states, from 0.0 up. The atoms that count as magnetic here are half of the V."]}}